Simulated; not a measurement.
{"formula": "La2(SO4)3", "space_group": "C2/c", "property": "infrared spectrum", "method": {"name": "r²SCAN, from the harmonic vibrations at Γ and the Born charges", "program": "dft", "known_error": "In our tests of r²SCAN on 200 measured infrared and Raman lines of 41 crystals, half of the frequencies were within 1.6% and nine in ten within 7%, soft ones worst, but no intensity was compared with a measurement."}, "notes": ["By symmetry, the optical modes are 25Ag + 26Bg, seen in Raman spectra alone; and 24Au + 24Bu, seen in infrared spectra alone.", "Only a few kinds of bond are examined in naming a mode's motion, so it may also stretch others.", "The lines are at their harmonic, transverse frequencies. Stability away from Γ wasn't calculated. Intensities are areas, averaged over directions and for a mole of the formula as it's written. A relative one has the largest as 100, and is null where symmetry forbids the line. Brackets give the direction of the field that is absorbed. Only the main shares of the kinetic energy are given.", "The remaining notes are on the crystal's structure and ground state.", "The gap in r²SCAN is typically 20 to 30% too narrow, by our tests."], "caution": "Some of these results are doubtful; see the notes after them.", "values": {"infrared_active_lines": 48, "strongest_line_cm-1": 1058, "its_intensity_km_per_mol": 1997, "total_intensity_km_per_mol": 13523, "highest_polar_longitudinal_frequency_cm-1": 1309, "lines": [{"frequency_cm-1": 40, "symmetry": "Bg", "relative_intensity": null, "raman_active": true, "kinetic_energy": "La 57%, O 35%"}, {"frequency_cm-1": 45, "symmetry": "Bu (⊥ b)", "relative_intensity": 0, "raman_active": false, "kinetic_energy": "O 92%", "motion": "turns SO₄ groups"}, {"frequency_cm-1": 63, "symmetry": "Ag", "relative_intensity": null, "raman_active": true, "kinetic_energy": "La 58%, O 32%"}, {"frequency_cm-1": 67, "symmetry": "Bg", "relative_intensity": null, "raman_active": true, "kinetic_energy": "O 55%, La 33%"}, {"frequency_cm-1": 80, "symmetry": "Bu (⊥ b)", "relative_intensity": 0, "raman_active": false, "kinetic_energy": "O 51%, La 38%"}, {"frequency_cm-1": 84, "symmetry": "Bg", "relative_intensity": null, "raman_active": true, "kinetic_energy": "O 76%, La 16%", "motion": "turns SO₄ groups"}, {"frequency_cm-1": 86, "symmetry": "Ag", "relative_intensity": null, "raman_active": true, "kinetic_energy": "O 49%, La 37%"}, {"frequency_cm-1": 87, "symmetry": "Au (∥ b)", "relative_intensity": 0, "raman_active": false, "kinetic_energy": "O 50%, La 34%, S 16%"}, {"frequency_cm-1": 100, "symmetry": "Bg", "relative_intensity": null, "raman_active": true, "kinetic_energy": "O 84%", "motion": "turns SO₄ groups"}, {"frequency_cm-1": 100, "symmetry": "Ag", "relative_intensity": null, "raman_active": true, "kinetic_energy": "O 50%, La 41%"}, {"frequency_cm-1": 105, "symmetry": "Au (∥ b)", "relative_intensity": 0, "raman_active": false, "kinetic_energy": "O 73%, S 20%", "motion": "shifts SO₄ groups"}, {"frequency_cm-1": 106, "symmetry": "Bg", "relative_intensity": null, "raman_active": true, "kinetic_energy": "O 84%", "motion": "turns SO₄ groups"}, {"frequency_cm-1": 107, "symmetry": "Au (∥ b)", "relative_intensity": 0, "raman_active": false, "kinetic_energy": "La 44%, O 39%, S 17%"}, {"frequency_cm-1": 107, "symmetry": "Bu (⊥ b)", "relative_intensity": 0, "raman_active": false, "kinetic_energy": "O 82%", "motion": "turns SO₄ groups"}, {"frequency_cm-1": 115, "symmetry": "Bu (⊥ b)", "relative_intensity": 0, "raman_active": false, "kinetic_energy": "O 55%, La 33%"}, {"frequency_cm-1": 116, "symmetry": "Bg", "relative_intensity": null, "raman_active": true, "kinetic_energy": "La 44%, O 40%, S 16%"}, {"frequency_cm-1": 124, "symmetry": "Ag", "relative_intensity": null, "raman_active": true, "kinetic_energy": "O 62%, La 24%"}, {"frequency_cm-1": 125, "symmetry": "Bg", "relative_intensity": null, "raman_active": true, "kinetic_energy": "O 78%", "motion": "turns SO₄ groups"}, {"frequency_cm-1": 126, "symmetry": "Au (∥ b)", "relative_intensity": 4, "raman_active": false, "kinetic_energy": "O 64%, La 32%"}, {"frequency_cm-1": 130, "symmetry": "Ag", "relative_intensity": null, "raman_active": true, "kinetic_energy": "O 78%, La 17%", "motion": "turns SO₄ groups"}, {"frequency_cm-1": 133, "symmetry": "Bu (⊥ b)", "relative_intensity": 9, "raman_active": false, "kinetic_energy": "O 71%, La 21%"}, {"frequency_cm-1": 142, "symmetry": "Bg", "relative_intensity": null, "raman_active": true, "kinetic_energy": "O 49%, La 30%, S 21%", "motion": "shifts SO₄ groups"}, {"frequency_cm-1": 142, "symmetry": "Au (∥ b)", "relative_intensity": 0, "raman_active": false, "kinetic_energy": "O 56%, La 34%"}, {"frequency_cm-1": 147, "symmetry": "Ag", "relative_intensity": null, "raman_active": true, "kinetic_energy": "O 60%, La 29%"}, {"frequency_cm-1": 153, "symmetry": "Ag", "relative_intensity": null, "raman_active": true, "kinetic_energy": "O 82%", "motion": "turns SO₄ groups"}, {"frequency_cm-1": 160, "symmetry": "Bu (⊥ b)", "relative_intensity": 13, "raman_active": false, "kinetic_energy": "O 69%, La 22%"}, {"frequency_cm-1": 166, "symmetry": "Au (∥ b)", "relative_intensity": 2, "raman_active": false, "kinetic_energy": "O 71%, La 21%", "motion": "stretches La–O"}, {"frequency_cm-1": 166, "symmetry": "Bu (⊥ b)", "relative_intensity": 28, "raman_active": false, "kinetic_energy": "O 54%, La 37%", "motion": "stretches La–O"}, {"frequency_cm-1": 168, "symmetry": "Bg", "relative_intensity": null, "raman_active": true, "kinetic_energy": "O 58%, La 28%"}, {"frequency_cm-1": 171, "symmetry": "Ag", "relative_intensity": null, "raman_active": true, "kinetic_energy": "O 65%, S 23%", "motion": "shifts SO₄ groups"}, {"frequency_cm-1": 172, "symmetry": "Au (∥ b)", "relative_intensity": 13, "raman_active": false, "kinetic_energy": "O 67%, La 25%"}, {"frequency_cm-1": 183, "symmetry": "Bg", "relative_intensity": null, "raman_active": true, "kinetic_energy": "O 56%, La 28%, S 16%", "motion": "shifts SO₄ groups"}, {"frequency_cm-1": 184, "symmetry": "Au (∥ b)", "relative_intensity": 9, "raman_active": false, "kinetic_energy": "O 64%, La 24%", "motion": "stretches La–O"}, {"frequency_cm-1": 188, "symmetry": "Bu (⊥ b)", "relative_intensity": 9, "raman_active": false, "kinetic_energy": "O 69%, La 17%", "motion": "stretches La–O"}, {"frequency_cm-1": 190, "symmetry": "Ag", "relative_intensity": null, "raman_active": true, "kinetic_energy": "O 72%, La 15%", "motion": "stretches La–O"}, {"frequency_cm-1": 195, "symmetry": "Au (∥ b)", "relative_intensity": 0, "raman_active": false, "kinetic_energy": "O 79%", "motion": "turns SO₄ groups"}, {"frequency_cm-1": 198, "symmetry": "Bg", "relative_intensity": null, "raman_active": true, "kinetic_energy": "O 75%, S 20%", "motion": "shifts SO₄ groups"}, {"frequency_cm-1": 212, "symmetry": "Bg", "relative_intensity": null, "raman_active": true, "kinetic_energy": "O 78%, La 16%", "motion": "turns SO₄ groups"}, {"frequency_cm-1": 213, "symmetry": "Ag", "relative_intensity": null, "raman_active": true, "kinetic_energy": "O 65%, La 23%", "motion": "stretches La–O"}, {"frequency_cm-1": 216, "symmetry": "Au (∥ b)", "relative_intensity": 8, "raman_active": false, "kinetic_energy": "O 82%", "motion": "turns SO₄ groups"}, {"frequency_cm-1": 218, "symmetry": "Bu (⊥ b)", "relative_intensity": 3, "raman_active": false, "kinetic_energy": "O 72%", "motion": "stretches La–O"}, {"frequency_cm-1": 223, "symmetry": "Ag", "relative_intensity": null, "raman_active": true, "kinetic_energy": "O 59%, La 30%"}, {"frequency_cm-1": 225, "symmetry": "Bg", "relative_intensity": null, "raman_active": true, "kinetic_energy": "O 75%, S 20%", "motion": "shifts SO₄ groups"}, {"frequency_cm-1": 232, "symmetry": "Bu (⊥ b)", "relative_intensity": 2, "raman_active": false, "kinetic_energy": "O 98%", "motion": "turns SO₄ groups"}, {"frequency_cm-1": 243, "symmetry": "Bu (⊥ b)", "relative_intensity": 9, "raman_active": false, "kinetic_energy": "O 68%, S 29%", "motion": "shifts SO₄ groups"}, {"frequency_cm-1": 386, "symmetry": "Ag", "relative_intensity": null, "raman_active": true, "kinetic_energy": "O 100%", "motion": "bends SO₄ groups"}, {"frequency_cm-1": 396, "symmetry": "Au (∥ b)", "relative_intensity": 0, "raman_active": false, "kinetic_energy": "O 100%", "motion": "bends SO₄ groups"}, {"frequency_cm-1": 410, "symmetry": "Bu (⊥ b)", "relative_intensity": 0, "raman_active": false, "kinetic_energy": "O 100%", "motion": "bends SO₄ groups"}, {"frequency_cm-1": 414, "symmetry": "Au (∥ b)", "relative_intensity": 0, "raman_active": false, "kinetic_energy": "O 100%", "motion": "bends SO₄ groups"}, {"frequency_cm-1": 418, "symmetry": "Ag", "relative_intensity": null, "raman_active": true, "kinetic_energy": "O 100%", "motion": "bends SO₄ groups"}, {"frequency_cm-1": 428, "symmetry": "Bg", "relative_intensity": null, "raman_active": true, "kinetic_energy": "O 100%", "motion": "bends SO₄ groups"}, {"frequency_cm-1": 455, "symmetry": "Ag", "relative_intensity": null, "raman_active": true, "kinetic_energy": "O 98%", "motion": "bends SO₄ groups"}, {"frequency_cm-1": 457, "symmetry": "Au (∥ b)", "relative_intensity": 0, "raman_active": false, "kinetic_energy": "O 99%", "motion": "bends SO₄ groups"}, {"frequency_cm-1": 458, "symmetry": "Bu (⊥ b)", "relative_intensity": 0, "raman_active": false, "kinetic_energy": "O 99%", "motion": "bends SO₄ groups"}, {"frequency_cm-1": 472, "symmetry": "Bg", "relative_intensity": null, "raman_active": true, "kinetic_energy": "O 99%", "motion": "bends SO₄ groups"}, {"frequency_cm-1": 501, "symmetry": "Au (∥ b)", "relative_intensity": 0, "raman_active": false, "kinetic_energy": "O 98%", "motion": "bends SO₄ groups"}, {"frequency_cm-1": 503, "symmetry": "Ag", "relative_intensity": null, "raman_active": true, "kinetic_energy": "O 98%", "motion": "bends SO₄ groups"}, {"frequency_cm-1": 573, "symmetry": "Bu (⊥ b)", "relative_intensity": 3, "raman_active": false, "kinetic_energy": "O 77%, S 23%", "motion": "bends SO₄ groups"}, {"frequency_cm-1": 588, "symmetry": "Bu (⊥ b)", "relative_intensity": 6, "raman_active": false, "kinetic_energy": "O 73%, S 27%", "motion": "bends SO₄ groups"}, {"frequency_cm-1": 590, "symmetry": "Bg", "relative_intensity": null, "raman_active": true, "kinetic_energy": "O 79%, S 21%", "motion": "bends SO₄ groups"}, {"frequency_cm-1": 592, "symmetry": "Ag", "relative_intensity": null, "raman_active": true, "kinetic_energy": "O 75%, S 25%", "motion": "bends SO₄ groups"}, {"frequency_cm-1": 596, "symmetry": "Au (∥ b)", "relative_intensity": 0, "raman_active": false, "kinetic_energy": "O 75%, S 24%", "motion": "bends SO₄ groups"}, {"frequency_cm-1": 601, "symmetry": "Bg", "relative_intensity": null, "raman_active": true, "kinetic_energy": "O 75%, S 25%", "motion": "bends SO₄ groups"}, {"frequency_cm-1": 603, "symmetry": "Au (∥ b)", "relative_intensity": 1, "raman_active": false, "kinetic_energy": "O 77%, S 23%", "motion": "bends SO₄ groups"}, {"frequency_cm-1": 604, "symmetry": "Ag", "relative_intensity": null, "raman_active": true, "kinetic_energy": "O 78%, S 21%", "motion": "bends SO₄ groups"}, {"frequency_cm-1": 605, "symmetry": "Bu (⊥ b)", "relative_intensity": 5, "raman_active": false, "kinetic_energy": "O 74%, S 26%", "motion": "bends SO₄ groups"}, {"frequency_cm-1": 607, "symmetry": "Au (∥ b)", "relative_intensity": 0, "raman_active": false, "kinetic_energy": "O 76%, S 24%", "motion": "bends SO₄ groups"}, {"frequency_cm-1": 611, "symmetry": "Bg", "relative_intensity": null, "raman_active": true, "kinetic_energy": "O 77%, S 23%", "motion": "bends SO₄ groups"}, {"frequency_cm-1": 613, "symmetry": "Ag", "relative_intensity": null, "raman_active": true, "kinetic_energy": "O 78%, S 21%", "motion": "bends SO₄ groups"}, {"frequency_cm-1": 635, "symmetry": "Au (∥ b)", "relative_intensity": 10, "raman_active": false, "kinetic_energy": "O 71%, S 29%", "motion": "bends SO₄ groups"}, {"frequency_cm-1": 636, "symmetry": "Ag", "relative_intensity": null, "raman_active": true, "kinetic_energy": "O 73%, S 27%", "motion": "bends SO₄ groups"}, {"frequency_cm-1": 637, "symmetry": "Bg", "relative_intensity": null, "raman_active": true, "kinetic_energy": "O 73%, S 26%", "motion": "bends SO₄ groups"}, {"frequency_cm-1": 643, "symmetry": "Bu (⊥ b)", "relative_intensity": 0, "raman_active": false, "kinetic_energy": "O 75%, S 25%", "motion": "bends SO₄ groups"}, {"frequency_cm-1": 651, "symmetry": "Bg", "relative_intensity": null, "raman_active": true, "kinetic_energy": "O 72%, S 28%", "motion": "bends SO₄ groups"}, {"frequency_cm-1": 653, "symmetry": "Bu (⊥ b)", "relative_intensity": 9, "raman_active": false, "kinetic_energy": "O 76%, S 24%", "motion": "bends SO₄ groups"}, {"frequency_cm-1": 995, "symmetry": "Au (∥ b)", "relative_intensity": 13, "raman_active": false, "kinetic_energy": "O 94%", "motion": "stretches S–O"}, {"frequency_cm-1": 997, "symmetry": "Ag", "relative_intensity": null, "raman_active": true, "kinetic_energy": "O 95%", "motion": "stretches S–O"}, {"frequency_cm-1": 999, "symmetry": "Bu (⊥ b)", "relative_intensity": 57, "raman_active": false, "kinetic_energy": "O 72%, S 28%", "motion": "stretches S–O"}, {"frequency_cm-1": 1001, "symmetry": "Bg", "relative_intensity": null, "raman_active": true, "kinetic_energy": "O 81%, S 19%", "motion": "stretches S–O"}, {"frequency_cm-1": 1009, "symmetry": "Au (∥ b)", "relative_intensity": 5, "raman_active": false, "kinetic_energy": "O 89%", "motion": "stretches S–O"}, {"frequency_cm-1": 1011, "symmetry": "Ag", "relative_intensity": null, "raman_active": true, "kinetic_energy": "O 75%, S 25%", "motion": "stretches S–O"}, {"frequency_cm-1": 1039, "symmetry": "Bg", "relative_intensity": null, "raman_active": true, "kinetic_energy": "O 67%, S 33%", "motion": "stretches S–O antisymmetrically"}, {"frequency_cm-1": 1042, "symmetry": "Bu (⊥ b)", "relative_intensity": 58, "raman_active": false, "kinetic_energy": "O 79%, S 21%", "motion": "stretches S–O"}, {"frequency_cm-1": 1045, "symmetry": "Ag", "relative_intensity": null, "raman_active": true, "kinetic_energy": "O 81%, S 19%", "motion": "stretches S–O"}, {"frequency_cm-1": 1058, "symmetry": "Au (∥ b)", "relative_intensity": 7, "raman_active": false, "kinetic_energy": "O 70%, S 30%", "motion": "stretches S–O antisymmetrically"}, {"frequency_cm-1": 1058, "symmetry": "Bu (⊥ b)", "relative_intensity": 100, "raman_active": false, "kinetic_energy": "O 61%, S 39%", "motion": "stretches S–O antisymmetrically"}, {"frequency_cm-1": 1075, "symmetry": "Bg", "relative_intensity": null, "raman_active": true, "kinetic_energy": "O 64%, S 36%", "motion": "stretches S–O antisymmetrically"}, {"frequency_cm-1": 1098, "symmetry": "Ag", "relative_intensity": null, "raman_active": true, "kinetic_energy": "O 60%, S 40%", "motion": "stretches S–O antisymmetrically"}, {"frequency_cm-1": 1115, "symmetry": "Au (∥ b)", "relative_intensity": 78, "raman_active": false, "kinetic_energy": "O 58%, S 42%", "motion": "stretches S–O antisymmetrically"}, {"frequency_cm-1": 1133, "symmetry": "Ag", "relative_intensity": null, "raman_active": true, "kinetic_energy": "O 58%, S 42%", "motion": "stretches S–O antisymmetrically"}, {"frequency_cm-1": 1133, "symmetry": "Bg", "relative_intensity": null, "raman_active": true, "kinetic_energy": "O 59%, S 41%", "motion": "stretches S–O antisymmetrically"}, {"frequency_cm-1": 1137, "symmetry": "Bu (⊥ b)", "relative_intensity": 10, "raman_active": false, "kinetic_energy": "O 56%, S 44%", "motion": "stretches S–O antisymmetrically"}, {"frequency_cm-1": 1143, "symmetry": "Au (∥ b)", "relative_intensity": 72, "raman_active": false, "kinetic_energy": "O 59%, S 41%", "motion": "stretches S–O antisymmetrically"}, {"frequency_cm-1": 1175, "symmetry": "Au (∥ b)", "relative_intensity": 4, "raman_active": false, "kinetic_energy": "O 58%, S 42%", "motion": "stretches S–O antisymmetrically"}, {"frequency_cm-1": 1179, "symmetry": "Bg", "relative_intensity": null, "raman_active": true, "kinetic_energy": "O 56%, S 44%", "motion": "stretches S–O antisymmetrically"}, {"frequency_cm-1": 1181, "symmetry": "Bu (⊥ b)", "relative_intensity": 98, "raman_active": false, "kinetic_energy": "O 55%, S 45%", "motion": "stretches S–O antisymmetrically"}, {"frequency_cm-1": 1184, "symmetry": "Ag", "relative_intensity": null, "raman_active": true, "kinetic_energy": "O 55%, S 45%", "motion": "stretches S–O antisymmetrically"}, {"frequency_cm-1": 1215, "symmetry": "Bg", "relative_intensity": null, "raman_active": true, "kinetic_energy": "O 55%, S 45%", "motion": "stretches S–O antisymmetrically"}, {"frequency_cm-1": 1277, "symmetry": "Bu (⊥ b)", "relative_intensity": 25, "raman_active": false, "kinetic_energy": "O 57%, S 43%", "motion": "stretches S–O antisymmetrically"}]}, "structure": {"cell": {"a": 21.869, "b": 6.804, "c": 7.08, "beta": 107.32}, "sites": [["La", "8f", 0.1316, 0.1497, 0.1309], ["S", "4e", 0, 0.1637, 0.25], ["S", "8f", 0.1837, 0.3131, 0.6792], ["O", "8f", 0.0218, 0.2818, 0.1092], ["O", "8f", 0.0554, 0.0353, 0.3526], ["O", "8f", 0.1482, 0.4978, 0.6266], ["O", "8f", 0.1532, 0.1897, 0.8024], ["O", "8f", 0.1776, 0.193, 0.4997], ["O", "8f", 0.2494, 0.1505, 0.2117]], "relaxed_in": "r²SCAN", "starting_structure": "a guess, made by putting other elements into another crystal's structure, and relaxing or resizing it with learned potentials"}, "ground_state": {"method": "r²SCAN", "program": "dft", "energy_above_hull_meV_per_atom": 0, "magnetic_order": "none"}, "notes_on_the_results": {"notes": ["The second strongest line, at 1181 cm⁻¹, is 98% as strong as the strongest, so a small error could make them change places.", "The Born charges, as means over directions and each element's atoms, are 4.39 for La, 3.89 for S and −1.70 for O. A line's dipole needn't follow from the mean Born charges, since their principal values run from 2.71 to 5.03 for S and from −3.42 to −0.73 for O.", "The remaining notes are on the crystal's structure and ground state.", "Learned potentials relaxed some other structures of this formula and put them higher, and DFT didn't calculate them, so one may still be lower."]}, "run_times": {"this_property": ["r²SCAN DFPT Γ-point phonons, permittivity and Born charges with their ground state (34 atoms, 20 k-points, further k-points of its own for the field's response): 1.8 min on 16 vCPUs (Intel Xeon)."]}}